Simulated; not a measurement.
{"series": "Adsorption of C4F6 on α-Al₂O₃(0001)", "what_changes": "how the surface is ended", "about": "These values are gathered from the members' own records, and the series may have further members that aren't given here. A pair of members is compared in the methods that have both. The methods disagree on it if two put it in opposite orders, each by more than any stated margin, and it's otherwise too close to tell if one is within that margin. Signs are counted likewise. A percentage is null where the mean size is within the margin. Agreement between methods doesn't show that they're right.", "quantities": [{"quantity": "adsorption energy, in eV", "methods_and_checks": ["Plane-wave PAW DFT, with one adsorbate in a periodic slab's cell. A learned potential proposed the poses, r²SCAN+rVV10 relaxed the best, and the other functionals took its lowest structure, which they relaxed again on metals and left as it was elsewhere, so another form may be lower in them. Each value is for the lowest structure found in which the adsorbate stays whole, counted from the clean slab and the free adsorbate, and is negative for binding. A member that reacted in every start, or in effect in its lowest structure, is missing. Reactions weren't searched for and no barrier was calculated, so a member with no remark on a lower product may be only metastable too. Members can also differ in their cell, as each one's coverage shows, and unlike surfaces in their slab's thickness and in how fully they're ended."], "members": [{"member": "bare α-Al₂O₃(0001)", "note": "0.7 per nm²; C bonded to the surface's O at 1.41 Å; its class is unchecked against measurements", "r²SCAN+rVV10": -1.46, "rev-vdW-DF2": -1.07, "RPBE-D3": -0.77, "HSE06-D3": -1.26, "ωB97M-V": -1.47}, {"member": "fluorinated α-Al₂O₃(0001), with 15.3 bridging F per nm²", "note": "0.7 per nm²; no bond to the surface; its class is unchecked against measurements", "r²SCAN+rVV10": -0.45, "rev-vdW-DF2": -0.29, "RPBE-D3": -0.24, "HSE06-D3": -0.34, "ωB97M-V": -0.39}, {"member": "hydroxylated α-Al₂O₃(0001), with 15.3 bridging OH per nm²", "note": "0.7 per nm²; hydrogen-bonded; its class is unchecked against measurements", "r²SCAN+rVV10": -0.7, "rev-vdW-DF2": -0.52, "RPBE-D3": -0.52, "HSE06-D3": -0.57, "ωB97M-V": -0.67}], "agreement": {"margin": 0.05, "all methods": {"on_each_member's_sign": {"agree": 3, "disagree": 0}, "on_each_pair's_order": {"agree": 3, "disagree": 0}}, "rev-vdW-DF2 against r²SCAN+rVV10": {"on_each_member's_sign": {"agree": 3, "disagree": 0}, "on_each_pair's_order": {"agree": 3, "disagree": 0}, "mean_difference": 0.243, "mean_absolute_difference_as_percent_of_the_mean_size": 28.0, "mean_absolute_difference_in_changes_between_members_as_percent_of_their_mean_size": 22.8}, "RPBE-D3 against r²SCAN+rVV10": {"on_each_member's_sign": {"agree": 3, "disagree": 0}, "on_each_pair's_order": {"agree": 3, "disagree": 0}, "mean_difference": 0.36, "mean_absolute_difference_as_percent_of_the_mean_size": 41.4, "mean_absolute_difference_in_changes_between_members_as_percent_of_their_mean_size": 50.5}, "HSE06-D3 against r²SCAN+rVV10": {"on_each_member's_sign": {"agree": 3, "disagree": 0}, "on_each_pair's_order": {"agree": 3, "disagree": 0}, "mean_difference": 0.147, "mean_absolute_difference_as_percent_of_the_mean_size": 16.9, "mean_absolute_difference_in_changes_between_members_as_percent_of_their_mean_size": 8.9}, "ωB97M-V against r²SCAN+rVV10": {"on_each_member's_sign": {"agree": 3, "disagree": 0}, "on_each_pair's_order": {"agree": 3, "disagree": 0}, "mean_difference": 0.0267, "mean_absolute_difference_as_percent_of_the_mean_size": 3.8, "mean_absolute_difference_in_changes_between_members_as_percent_of_their_mean_size": 6.9}}}]}